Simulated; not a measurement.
{"material": "P4/mbm Ta₃B₂(100) on Pnnm RuP₂(001)", "family": "metals on semiconductors and insulators", "design": {"substrate": "RuP2", "film": "Ta3B2", "fit": 1}, "method": "One abrupt interface between two stoichiometric slabs in vacuum, at 0 K, with the film strained to the substrate. Each crystal was relaxed beforehand in r²SCAN+rVV10 in VASP. The learned potential PET-MAD ranked its faces and endings, and with D3 chose the arrangement, and but for a ferromagnet set the film's thinning and inner displacements and each slab's far face, which DFT holds as they are. r²SCAN+rVV10 in our DFT code (PAW, 480 eV, dipole correction) relaxed up to 6 Å on each side of the interface, and the same atoms of each slab alone, for up to three pairs of endings. The values are those of the pair with the highest work of separation less what its two cuts cost in the potential. Band edges are those of the unstrained bulk crystals in HSE06, plus any spin–orbit shift from r²SCAN in VASP, lined up by the atoms' potentials in each slab's middle, and followed to the interface along any field there.", "check_against_measurements": {"summary": "The barriers were compared with published measurements on 249 pairs, whatever face was measured and with a pair's two barriers related by its measured gap, and were 0.45 eV off for electrons and 0.53 for holes (root mean square), with the largest misses on wide gaps. Their differences between two substrates under one metal beat predicting none, though for electrons only narrowly without the gaps of over 5 eV, but those between two metals on one substrate didn't: they were 0.44 eV off against 0.38, though 70% of those measured at 0.2 eV or more had the right sign. The works were compared with those of 62 pairs, mostly from liquid drops on ceramics or glass and then raised by 28% (the median by which the solid metals' calculated surface energies exceed their liquids' measured surface tensions), and were 0.76 J/m² too high on average, most of all on nitrides, SiC and diamond, and their differences were worse than predicting none (1.04 against 0.54 J/m²). The dipole is unchecked. Where two metals' barriers were calculated to differ by 0.65 eV or more, the measured difference was typically a third of that, so a ranking of metals is the calculation's, and may not hold in real contacts. The 25 electron barriers that were calculated at 0.6 eV or less, with 1.5 eV or more for holes, were 0.5 eV too low on average. About a fifth of the library was added after this comparison: most of its magnets, ordered alloys and semimetals, every crystal of over 24 atoms, and those with Pr, Nd or a noble gas. Eleven electron barriers with those metals, seven of them Cr's, were then 0.77 eV off, or 0.43 without Cr on BN, which was 2.2 eV too low. Three more were stopped unfinished.", "properties": {"electron barrier": {"bar": "missed, with an error in a change of substrate of 0.63 eV, against a bar of 0.40 and 1.31 for predicting no change", "least_change_taken_as_resolved": "0.65 eV"}, "hole barrier": {"bar": "missed, with an error in a change of substrate of 0.80 eV, against a bar of 0.40 and 1.71 for predicting no change", "least_change_taken_as_resolved": "0.8 eV"}}, "failed": {"a barrier's change between two metals on one substrate": "an error of 0.44 eV, against a bar of 0.40 and 0.38 for predicting no change", "work of separation": "an error in a change of 1.04 J/m², against a bar of 0.45 and 0.54 for predicting no change"}}, "known_limit": "Against measurements of liquid metals on crystals with a gap, this method's works of separation did worse than predicting no change. They are those of ideal, clean faces, and can be many times the measured ones, above all on diamond, SiC and nitrides. Where a line on other endings gives only their values, their warnings weren't printed. Such an ending may have a field, charge in its bands, next to no gap or rearranged atoms, as about half of those in a test of junctions did.", "warnings": ["Nothing tests whether the two crystals would react, or whether this interface could be grown. Other faces, endings or oxygen contents can give very different values."], "caution": "Some of these results are doubtful; see the notes after them.", "substrate": {"formula": "RuP2", "space_group": "Pnnm", "lattice_lengths_A": [5.105, 5.891, 2.889], "face": "(001)", "cells_in_the_ending": 1, "outer_planes_before_relaxing": "RuP₂, RuP₂ at 1.4 Å, RuP₂ at 2.9 Å", "hse06_gap_eV": 1.05, "spin_orbit_coupling_included": true, "bare_ionisation_energy_eV": 5.51, "bare_electron_affinity_eV": 4.46}, "film": {"formula": "Ta3B2", "space_group": "P4/mbm", "lattice_lengths_A": [6.169, 6.169, 3.28], "face": "(100)", "cells_in_the_ending": 1, "outer_planes_before_relaxing": "Ta, B at 0.7 Å, Ta at 1.1 Å, Ta at 2.0 Å", "bare_work_function_eV": 3.53}, "fit": "3 cells of Ta₃B₂(100) on 2 of RuP₂(001), with [010] along [010], in 60.1 Å² and 156 atoms; the film is strained by +3.8% and −4.5% in the plane and +0.0% along its normal", "values": {"electron_barrier_eV": 0.53, "hole_barrier_eV": 0.52, "work_of_separation_J_per_m2": 4.39, "shortest_distance_across_A": 2.04, "interface_dipole_eV": -1.46}, "standard_errors": {"work_of_separation_J_per_m2": 0.19, "electron_barrier_eV": 0.05, "hole_barrier_eV": 0.05, "interface_dipole_eV": 0.39, "shortest_distance_across_A": 0.06}, "definitions": {"electron_barrier_eV": "The substrate's conduction edge less the Fermi level.", "hole_barrier_eV": "The Fermi level less the substrate's valence edge.", "work_of_separation_J_per_m2": "The energy to part the interface into two relaxed slabs, with the film still strained.", "shortest_distance_across_A": "The shortest distance between an atom of the substrate and one of the film.", "interface_dipole_eV": "How far joining raises the film's levels against the substrate's, from where a common vacuum level puts them.", "standard_errors": "Rough allowances for tied endings, a field in a slab or charge in r²SCAN's bands. They aren't statistical, and leave out the method's own error."}, "search": ["the learned potential PET-MAD, with D3's dispersion, relaxed 30 placings of 3 pairs of endings, and has a work of separation of 4.42 J/m² for this one", "RuP₂ ends, before relaxing and in one cell of its face, in RuP₂, RuP₂ at 1.4 Å, RuP₂ at 2.9 Å", "Ta₃B₂ ends, before relaxing and in one cell of its face, in Ta, B at 0.7 Å, Ta at 1.1 Å, Ta at 2.0 Å"], "other_endings": ["in the same DFT with Ta₃B₂ ending in Ta, B at 0.4 Å, Ta at 1.1 Å, B at 1.8 Å, which ranks 0.05 J/m² behind: electron barrier 0.44 eV, hole barrier 0.61 eV, dipole −0.68 eV and work of separation 4.01 J/m²", "in the same DFT with Ta₃B₂ ending in B, Ta at 0.4 Å, Ta at 1.3 Å, B at 1.7 Å, which ranks 0.33 J/m² behind: electron barrier 0.55 eV, hole barrier 0.49 eV, dipole −0.43 eV and work of separation 4.05 J/m²", "another pair of endings ties with the first, in this ranking or in the potential's alone, so its values could have come first"], "bonding": "shortest distance across 2.04 Å (B–P, the film's atom first); contacts within 1.17 times their covalent radii and 0.7 Å of both atoms' shortest: B–P 1.7 per nm² at 2.04 Å, B–Ru 5.0 per nm² at 2.25–2.33 Å, Ta–P 20.0 per nm² at 2.31–2.88 Å, Ta–Ru 11.6 per nm² at 2.57–2.96 Å", "structure": {"cell_A": [[0.0, 5.891, 0.0], [-10.209, 0.0, 0.0], [0.0, 0.0, 48.0]], "symbols": "Ru P P Ru P P Ru P P Ru P P Ru P P Ru P P Ru P P Ru P P Ru P P Ru P P Ru P P Ru P P Ru P P Ru P P Ru P P Ru P P Ru P P Ru P P Ru P P Ru P P Ru P P Ru P P Ru P P Ru P P Ru P P Ru P P Ru P P Ru P P Ru P P Ru P P Ru P P Ru P P B Ta Ta B Ta B Ta Ta B Ta B Ta Ta B Ta B Ta Ta B Ta B Ta Ta B Ta B Ta Ta B Ta B Ta Ta B Ta B Ta Ta B Ta B Ta Ta B Ta B Ta Ta B Ta B Ta Ta B Ta B Ta Ta B Ta", "substrate_atoms": 96, "positions_from_the_learned_potential_A": [[-2.55, 2.95, 6.89], [-3.33, 5.13, 6.87], [-1.78, 0.76, 6.88], [-5.1, 5.89, 8.22], [-0.83, 3.68, 8.16], [-4.27, 2.2, 8.16], [-2.55, 2.95, 9.64], [-3.37, 5.14, 9.62], [-1.73, 0.75, 9.62], [-5.1, 0.0, 11.05], [-0.83, 3.68, 11.06], [-4.28, 2.21, 11.06], [-2.55, 2.95, 12.49], [-3.38, 5.15, 12.49], [-1.72, 0.74, 12.49], [-5.1, 0.0, 13.94], [-0.83, 3.69, 13.94], [-4.28, 2.2, 13.94], [-2.55, 2.95, 15.38], [-3.38, 5.15, 15.38], [-1.72, 0.74, 15.38], [-5.1, 0.0, 16.83], [-0.83, 3.69, 16.83], [-4.28, 2.2, 16.83], [-2.55, 2.95, 18.27], [-3.38, 5.15, 18.27], [-1.72, 0.74, 18.27], [-5.1, 0.0, 19.72], [-0.83, 3.69, 19.72], [-4.28, 2.2, 19.72], [-2.55, 2.95, 21.16], [-3.38, 5.15, 21.16], [-1.72, 0.74, 21.16], [-5.1, 0.0, 22.61], [-0.83, 3.69, 22.61], [-4.28, 2.2, 22.61], [-2.57, 2.95, 24.02], [-3.39, 5.15, 24.06], [-1.71, 0.72, 24.04], [-5.09, 0.04, 25.42], [-0.88, 3.73, 25.41], [-4.29, 2.22, 25.48], [-2.58, 2.96, 26.86], [-3.46, 5.16, 27.05], [-1.78, 0.68, 27.0], [-4.6, 0.08, 28.95], [-0.81, 3.65, 28.3], [-4.16, 2.44, 28.56], [-7.66, 2.95, 6.89], [-8.44, 5.13, 6.87], [-6.88, 0.76, 6.88], [-10.2, 5.89, 8.22], [-5.93, 3.68, 8.16], [-9.38, 2.2, 8.16], [-7.66, 2.95, 9.64], [-8.48, 5.14, 9.62], [-6.83, 0.75, 9.62], [-10.21, 0.0, 11.05], [-5.93, 3.68, 11.06], [-9.38, 2.21, 11.06], [-7.66, 2.95, 12.49], [-8.48, 5.15, 12.49], [-6.83, 0.74, 12.49], [0.0, 0.0, 13.94], [-5.93, 3.69, 13.94], [-9.38, 2.2, 13.94], [-7.66, 2.95, 15.38], [-8.48, 5.15, 15.38], [-6.83, 0.74, 15.38], [0.0, 0.0, 16.83], [-5.93, 3.69, 16.83], [-9.38, 2.2, 16.83], [-7.66, 2.95, 18.27], [-8.48, 5.15, 18.27], [-6.83, 0.74, 18.27], [0.0, 0.0, 19.72], [-5.93, 3.69, 19.72], [-9.38, 2.2, 19.72], [-7.66, 2.95, 21.16], [-8.48, 5.15, 21.16], [-6.83, 0.74, 21.16], [0.0, 0.0, 22.61], [-5.93, 3.69, 22.61], [-9.38, 2.2, 22.61], [-7.66, 2.95, 24.05], [-8.47, 5.16, 24.05], [-6.82, 0.74, 24.07], [-10.19, 5.86, 25.46], [-5.91, 3.73, 25.56], [-9.46, 2.21, 25.35], [-7.37, 3.12, 27.26], [-8.34, 5.25, 27.11], [-6.55, 0.82, 27.19], [-10.18, 0.01, 28.3], [-6.25, 4.37, 28.98], [-9.46, 2.16, 27.49], [-9.52, 4.55, 41.13], [-1.02, 0.19, 40.94], [-1.02, 3.16, 40.14], [-9.52, 1.47, 39.64], [-9.52, 5.09, 38.94], [-9.52, 2.78, 38.36], [-1.01, 1.1, 37.89], [-1.01, 4.01, 37.01], [-9.52, 5.72, 36.56], [-9.52, 2.13, 35.91], [-9.52, 4.43, 35.25], [-1.02, 0.23, 34.83], [-1.03, 3.18, 33.93], [-9.52, 1.49, 33.54], [-9.53, 5.06, 32.87], [-9.53, 2.78, 32.18], [-1.01, 1.08, 31.86], [-0.98, 4.07, 30.82], [-9.55, 5.79, 30.59], [-9.4, 2.06, 29.82], [-2.72, 4.55, 41.13], [-4.42, 0.19, 40.94], [-4.42, 3.16, 40.14], [-2.72, 1.47, 39.64], [-2.72, 5.09, 38.94], [-2.72, 2.78, 38.36], [-4.42, 1.1, 37.89], [-4.42, 4.01, 37.01], [-2.72, 5.72, 36.56], [-2.72, 2.13, 35.91], [-2.72, 4.43, 35.25], [-4.42, 0.23, 34.81], [-4.41, 3.16, 33.9], [-2.73, 1.48, 33.47], [-2.74, 5.04, 32.81], [-2.69, 2.75, 32.12], [-4.43, 1.07, 31.69], [-4.39, 3.89, 30.77], [-2.87, 5.68, 30.51], [-2.14, 1.71, 29.48], [-6.12, 4.55, 41.13], [-7.82, 0.19, 40.94], [-7.82, 3.16, 40.14], [-6.12, 1.47, 39.64], [-6.12, 5.09, 38.94], [-6.12, 2.78, 38.36], [-7.82, 1.1, 37.89], [-7.82, 4.01, 37.01], [-6.12, 5.72, 36.56], [-6.12, 2.13, 35.91], [-6.12, 4.43, 35.25], [-7.81, 0.23, 34.83], [-7.81, 3.18, 33.94], [-6.11, 1.47, 33.48], [-6.09, 5.04, 32.82], [-6.13, 2.75, 32.12], [-7.82, 1.07, 31.81], [-7.84, 4.05, 30.92], [-6.15, 5.72, 30.57], [-6.35, 1.97, 29.56]], "relaxed_positions_A": [[-2.55, 2.95, 6.89], [-3.33, 5.13, 6.87], [-1.78, 0.76, 6.88], [-5.1, 5.89, 8.22], [-0.83, 3.68, 8.16], [-4.27, 2.2, 8.16], [-2.55, 2.95, 9.64], [-3.37, 5.14, 9.62], [-1.73, 0.75, 9.62], [-5.1, 0.0, 11.05], [-0.83, 3.68, 11.06], [-4.28, 2.21, 11.06], [-2.55, 2.95, 12.49], [-3.38, 5.15, 12.49], [-1.72, 0.74, 12.49], [-5.1, 0.0, 13.94], [-0.83, 3.69, 13.94], [-4.28, 2.2, 13.94], [-2.55, 2.95, 15.38], [-3.38, 5.15, 15.38], [-1.72, 0.74, 15.38], [-5.1, 0.0, 16.83], [-0.83, 3.69, 16.83], [-4.28, 2.2, 16.83], [-2.55, 2.95, 18.27], [-3.38, 5.15, 18.27], [-1.72, 0.74, 18.27], [-5.1, 0.0, 19.72], [-0.83, 3.69, 19.72], [-4.28, 2.2, 19.72], [-2.55, 2.95, 21.16], [-3.38, 5.15, 21.16], [-1.72, 0.74, 21.16], [-5.1, 0.0, 22.61], [-0.83, 3.69, 22.61], [-4.28, 2.2, 22.61], [-2.56, 2.95, 24.04], [-3.41, 5.15, 24.07], [-1.72, 0.72, 24.05], [-5.11, 0.04, 25.46], [-0.87, 3.71, 25.42], [-4.3, 2.22, 25.49], [-2.54, 2.93, 26.86], [-3.41, 5.14, 27.01], [-1.74, 0.66, 26.96], [-4.4, -0.01, 29.02], [-0.85, 3.64, 28.37], [-4.15, 2.38, 28.44], [-7.66, 2.95, 6.89], [-8.44, 5.13, 6.87], [-6.88, 0.76, 6.88], [-10.2, 5.89, 8.22], [-5.93, 3.68, 8.16], [-9.38, 2.2, 8.16], [-7.66, 2.95, 9.64], [-8.48, 5.14, 9.62], [-6.83, 0.75, 9.62], [-10.21, 0.0, 11.05], [-5.93, 3.68, 11.06], [-9.38, 2.21, 11.06], [-7.66, 2.95, 12.49], [-8.48, 5.15, 12.49], [-6.83, 0.74, 12.49], [0.0, 0.0, 13.94], [-5.93, 3.69, 13.94], [-9.38, 2.2, 13.94], [-7.66, 2.95, 15.38], [-8.48, 5.15, 15.38], [-6.83, 0.74, 15.38], [0.0, 0.0, 16.83], [-5.93, 3.69, 16.83], [-9.38, 2.2, 16.83], [-7.66, 2.95, 18.27], [-8.48, 5.15, 18.27], [-6.83, 0.74, 18.27], [0.0, 0.0, 19.72], [-5.93, 3.69, 19.72], [-9.38, 2.2, 19.72], [-7.66, 2.95, 21.16], [-8.48, 5.15, 21.16], [-6.83, 0.74, 21.16], [0.0, 0.0, 22.61], [-5.93, 3.69, 22.61], [-9.38, 2.2, 22.61], [-7.65, 2.95, 24.04], [-8.45, 5.14, 24.06], [-6.82, 0.76, 24.08], [-10.17, 5.84, 25.49], [-5.95, 3.74, 25.6], [-9.44, 2.18, 25.37], [-7.36, 3.14, 27.38], [-8.41, 5.28, 27.15], [-6.63, 0.83, 27.21], [-10.24, -0.03, 28.43], [-6.11, 4.3, 28.99], [-9.47, 2.29, 27.51], [-9.37, 4.37, 41.14], [-0.87, 0.02, 40.96], [-0.87, 2.98, 40.15], [-9.37, 1.29, 39.65], [-9.37, 4.91, 38.96], [-9.37, 2.6, 38.37], [-0.86, 0.92, 37.9], [-0.86, 3.83, 37.02], [-9.37, 5.54, 36.57], [-9.37, 1.95, 35.93], [-9.37, 4.25, 35.26], [-0.87, 0.05, 34.83], [-0.87, 3.0, 33.93], [-9.37, 1.32, 33.54], [-9.36, 4.89, 32.86], [-9.38, 2.59, 32.19], [-0.86, 0.89, 31.78], [-0.79, 3.88, 30.86], [-9.35, 5.61, 30.56], [-9.26, 1.91, 29.8], [-2.57, 4.37, 41.14], [-4.27, 0.02, 40.96], [-4.27, 2.98, 40.15], [-2.57, 1.29, 39.65], [-2.57, 4.91, 38.96], [-2.57, 2.6, 38.37], [-4.27, 0.92, 37.9], [-4.27, 3.83, 37.02], [-2.57, 5.54, 36.57], [-2.57, 1.95, 35.93], [-2.57, 4.25, 35.26], [-4.26, 0.05, 34.83], [-4.26, 3.0, 33.92], [-2.57, 1.3, 33.47], [-2.58, 4.87, 32.8], [-2.55, 2.57, 32.06], [-4.29, 0.91, 31.76], [-4.25, 3.76, 30.79], [-2.71, 5.55, 30.48], [-2.22, 1.75, 29.55], [-5.97, 4.37, 41.14], [-7.67, 0.02, 40.96], [-7.67, 2.98, 40.15], [-5.97, 1.29, 39.65], [-5.97, 4.91, 38.96], [-5.97, 2.6, 38.37], [-7.67, 0.92, 37.9], [-7.67, 3.83, 37.02], [-5.97, 5.54, 36.57], [-5.97, 1.95, 35.93], [-5.97, 4.25, 35.26], [-7.67, 0.05, 34.85], [-7.67, 3.0, 33.96], [-5.95, 1.3, 33.51], [-5.96, 4.87, 32.84], [-5.97, 2.58, 32.12], [-7.68, 0.92, 31.82], [-7.66, 3.86, 30.9], [-6.0, 5.57, 30.58], [-6.19, 1.82, 29.58]], "largest_force_eV_per_A": 0.062}, "notes_on_the_results": {"warnings": ["The slab of RuP₂ carries a field, by which its levels are put 0.13 eV higher at the interface than in its middle. The values are less sure for that.", "Alone, the slab of RuP₂ has states deep in its gap, as a face that isn't fully reconstructed does. Its bare levels, the dipole and the work may therefore be far from a real surface's."]}, "run_times": ["structure search with the learned potential PET-MAD and D3 (156 atoms): 352 s on 16 vCPUs (AMD EPYC).", "r²SCAN+rVV10 potentials and edges of a bulk crystal in our DFT code (6 atoms): 6 s on 16 vCPUs (AMD EPYC).", "HSE06 band edges of a bulk crystal in our DFT code (6 atoms): 5 s on 16 vCPUs (AMD EPYC).", "r²SCAN+rVV10 relaxation of a slab in our DFT code, 7 runs (60 to 156 atoms): 40 to 2,355 s each on 16 vCPUs (AMD EPYC, Intel Xeon).", "r²SCAN+rVV10 single point of a slab in our DFT code, 3 runs (156 atoms): 200 to 290 s each on 60 vCPUs (AMD EPYC).", "r²SCAN+rVV10 single point of a slab in our DFT code, 4 runs (60 to 96 atoms): 37 to 449 s each on 16 vCPUs (AMD EPYC, Intel Xeon)."]}